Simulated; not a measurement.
{"material": "I-4 ZnAl₂Se₄(100) on Fm-3m LaN(100)", "family": "junctions of semiconductors and insulators", "design": {"substrate": "LaN", "film": "ZnAl2Se4", "fit": 1}, "method": "One abrupt interface between two stoichiometric slabs in vacuum, at 0 K, with the film strained to the substrate. Indices are on the axes of each space group's standard setting. Each crystal was relaxed beforehand in r²SCAN+rVV10 in VASP. The learned potential PET-MAD ranked its faces and endings, and with D3 chose the arrangement, and but for magnetic metals and some other magnets set the film's thinning and inner displacements and each slab's far face, which DFT holds as they are. r²SCAN+rVV10 in our DFT code (PAW, 480 eV, dipole correction) relaxed up to 6 Å on each side of the interface, and the same atoms of each slab alone, for up to three pairs of endings. The values are those of the pair with the highest work of separation less the cost of its two cuts, which is the potential's less what the bare slabs gain in DFT. Band edges are those of the unstrained bulk crystals in HSE06, plus any spin–orbit shift from r²SCAN in VASP, lined up by the atoms' potentials in each slab's middle, and followed to the interface along any field there.", "check_against_measurements": {"summary": "The valence offsets were compared with published measurements on 103 pairs, whatever face was measured, and the conduction offsets on 40, many of them derived from measured gaps. They were 0.91 and 0.93 eV off (root mean square). Half of the valence offsets were within 0.38 eV, but 19 missed by over 1 eV, and the worst by 3.9 eV. Sorted afterwards, those with a face that is said to be made neutral by a partly filled plane, or with a warning of a field, did no better than predicting no change, and those with a gap of over 6 eV were about 1.2 eV off. The work and the dipole are unchecked. About a fifth of the library was added after this comparison: most of its magnets, ordered alloys and semimetals, every crystal of over 24 atoms, and those with Pr, Nd or a noble gas.", "properties": {"valence offset": {"bar": "missed, with a mean error in a change of 0.92 eV, against a bar of 0.35 and 1.76 for predicting no change", "least_change_taken_as_resolved": "0.95 eV"}, "conduction offset": {"bar": "missed, with a mean error in a change of 0.70 eV, against a bar of 0.35 and 1.42 for predicting no change", "least_change_taken_as_resolved": "0.95 eV"}}}, "known_limit": "Our DFT code often warns that a k-mesh, which is shifted off Γ, lacks the crystal's symmetry. For 107 bulk crystals with that warning, the HSE06 gaps were within 0.1 eV of VASP's. Its effect on the slabs is untested.", "warnings": ["Nothing tests how far the two crystals would react in time, or whether this interface could be grown. Other faces, endings or oxygen contents can give very different values."], "caution": "Some of these results are doubtful; see the notes after them.", "substrate": {"formula": "LaN", "space_group": "Fm-3m", "lattice_lengths_A": [5.29, 5.29, 5.29], "face": "(100)", "cells_in_the_ending": 1, "outer_planes_before_relaxing": "LaN, LaN at 2.6 Å", "on_the_relaxed_bare_face": "each element's outermost atom lies at a depth of 0.0 Å for La and 0.2 Å for N", "hse06_gap_eV": 0.64, "r2scan_rvv10_gap_without_spin_orbit_coupling_eV": 0.13, "spin_orbit_coupling_included": true, "bare_ionisation_energy_eV": 3.44, "bare_electron_affinity_eV": 2.8}, "film": {"formula": "ZnAl2Se4", "space_group": "I-4", "lattice_lengths_A": [5.543, 5.543, 10.852], "face": "(100)", "cells_in_the_ending": 1, "outer_planes_before_relaxing": "Se₂, ZnAl₂ at 1.5 Å, Se₄ at 2.8 Å (the cut goes through a plane of Se₄, and leaves it partly filled, with Se₂)", "on_the_relaxed_bare_face": "each element's outermost atom lies at a depth of 0.0 Å for Se, 1.4 Å for Al and 1.9 Å for Zn", "note": "The lattice lengths are the unstrained crystal's, and the bare levels the strained film's.", "hse06_gap_eV": 3.23, "r2scan_rvv10_gap_without_spin_orbit_coupling_eV": 2.89, "spin_orbit_coupling_included": true, "bare_ionisation_energy_eV": 7.22, "bare_electron_affinity_eV": 3.99}, "fit": "1 cell of ZnAl₂Se₄(100) on 4 of LaN(100), with [010] along [001], in 56.0 Å² and 121 atoms; the film is strained by −2.5% and −4.6% in the plane and +3.7% along its normal", "values": {"valence_offset_eV": -2.18, "conduction_offset_eV": 0.41, "work_of_separation_J_per_m2": 0.38, "shortest_distance_across_A": 3.31, "interface_dipole_eV": 1.6, "alignment": "straddling (type I), with the lower conduction edge in LaN and the higher valence edge in LaN"}, "standard_errors": {}, "definitions": {"valence_offset_eV": "The film's valence edge less the substrate's.", "conduction_offset_eV": "The film's conduction edge less the substrate's.", "work_of_separation_J_per_m2": "The energy to part the interface into two relaxed slabs, with the film still strained.", "shortest_distance_across_A": "The shortest distance between an atom of the substrate and one of the film.", "interface_dipole_eV": "How far joining raises the film's levels against the substrate's, from where a common vacuum level puts them."}, "search": ["the learned potential PET-MAD, with D3's dispersion, relaxed 32 placings, and has a work of separation of 0.61 J/m² for this one", "LaN ends, before relaxing and in one cell of its face, in LaN, LaN at 2.6 Å", "ZnAl₂Se₄ ends, before relaxing and in one cell of its face, in Se₂, ZnAl₂ at 1.5 Å, Se₄ at 2.8 Å (the cut goes through a plane of Se₄, and leaves it partly filled, with Se₂)"], "other_endings": [], "bonding": "shortest distance across 3.31 Å (Se–La, the film's atom first); contacts within 1.17 times their covalent radii and 0.7 Å of both atoms' shortest: Se–La 7.1 per nm² at 3.31–3.38 Å", "structure": {"cell_A": [[3.741, 3.741, 0.0], [-7.481, 7.481, 0.0], [0.0, 0.0, 57.6]], "symbols": "La N La N La N La N La N La N La N La N La N La N La N La N La N La N La N La N La N La N La N La N La N La N La N La N La N La N La N La N La N La N La N La N La N La N La N La N Se Se Zn Al Al Se Se Se Se Zn Al Al Se Se Se Se Zn Al Al Se Se Se Se Zn Al Al Se Se Se Se Zn Al Al Se Se Se Se Zn Al Al Se Se Se Se Zn Al Al Se Se", "substrate_atoms": 72, "positions_from_the_learned_potential_A": [[-3.74, 3.74, 6.77], [-1.88, 5.6, 6.87], [-1.87, 5.61, 9.3], [-0.0, 7.48, 9.22], [-3.74, 3.74, 11.9], [-1.87, 5.61, 11.9], [-1.87, 5.61, 14.54], [-3.74, 3.74, 14.54], [-3.74, 3.74, 17.19], [-1.87, 5.61, 17.19], [-1.87, 5.61, 19.83], [-3.74, 3.74, 19.83], [-3.74, 3.74, 22.48], [-1.87, 5.61, 22.48], [-1.86, 5.6, 25.07], [-3.74, 3.75, 25.12], [-3.71, 3.73, 27.6], [-1.96, 5.62, 27.5], [-3.74, 7.48, 6.77], [-1.88, 9.34, 6.87], [-5.61, 5.61, 9.3], [-3.74, 7.48, 9.22], [-3.74, 7.48, 11.9], [-1.87, 9.35, 11.9], [-5.61, 5.61, 14.54], [-3.74, 7.48, 14.54], [-3.74, 7.48, 17.19], [-5.61, 5.61, 17.19], [-5.61, 5.61, 19.83], [-3.74, 7.48, 19.83], [-3.74, 7.48, 22.48], [-5.61, 5.61, 22.48], [-5.61, 5.63, 25.07], [-3.73, 7.48, 25.09], [-3.68, 7.49, 27.63], [-2.02, 9.29, 27.48], [0.0, 0.0, 6.77], [-5.62, 9.34, 6.87], [-5.61, 9.35, 9.3], [3.74, 3.74, 9.22], [-7.48, 7.48, 11.9], [-5.61, 9.35, 11.9], [-5.61, 9.35, 14.54], [0.0, 0.0, 14.54], [0.0, 0.0, 17.19], [1.87, 1.87, 17.19], [-5.61, 9.35, 19.83], [-7.48, 7.48, 19.83], [0.0, 0.0, 22.48], [-5.61, 9.35, 22.48], [-5.6, 9.35, 25.08], [3.73, 3.73, 25.09], [-7.41, 7.48, 27.7], [1.72, 1.81, 27.46], [0.0, 3.74, 6.77], [1.86, 5.6, 6.87], [-1.87, 1.87, 9.3], [-0.0, 3.74, 9.22], [0.0, 3.74, 11.9], [1.87, 5.61, 11.9], [-1.87, 1.87, 14.54], [0.0, 3.74, 14.54], [0.0, 3.74, 17.19], [-1.87, 1.87, 17.19], [-1.87, 1.87, 19.83], [0.0, 3.74, 19.83], [0.0, 3.74, 22.48], [-1.87, 1.87, 22.48], [1.89, 5.58, 25.08], [0.01, 3.75, 25.1], [-0.03, 3.69, 27.65], [-1.9, 2.05, 27.47], [0.05, 2.11, 50.83], [-3.58, 9.28, 50.72], [-1.27, 1.9, 48.97], [-2.32, 9.43, 48.85], [1.9, 1.97, 49.46], [-1.74, 7.4, 47.82], [-1.77, 3.94, 47.75], [-5.63, 7.67, 47.74], [2.06, 3.68, 47.69], [-3.68, 7.54, 46.3], [0.13, 3.79, 46.32], [-3.64, 3.8, 46.29], [0.12, 1.83, 44.93], [-3.63, 9.53, 44.88], [-0.03, 5.66, 44.86], [-3.55, 5.65, 44.8], [-1.79, 1.95, 43.44], [-5.5, 5.66, 43.43], [-5.52, 9.42, 43.43], [-1.74, 7.44, 42.07], [-1.76, 3.92, 42.0], [-5.65, 7.53, 41.98], [2.07, 3.78, 41.93], [-3.66, 7.56, 40.57], [0.12, 3.79, 40.56], [-3.65, 3.81, 40.55], [0.13, 1.83, 39.19], [-3.63, 9.53, 39.13], [-0.03, 5.66, 39.11], [-3.55, 5.65, 39.06], [-1.79, 1.95, 37.7], [-5.5, 5.66, 37.69], [-5.52, 9.42, 37.68], [-1.72, 7.43, 36.31], [-1.77, 3.94, 36.25], [-5.66, 7.52, 36.21], [2.08, 3.79, 36.16], [-3.64, 7.53, 34.88], [0.12, 3.8, 34.84], [-3.63, 3.79, 34.82], [0.23, 1.86, 33.42], [-3.75, 9.5, 33.4], [-0.08, 5.67, 33.33], [-3.46, 5.62, 33.25], [1.98, 5.29, 32.21], [-5.52, 6.13, 32.31], [1.96, 2.01, 31.73], [-5.43, 7.49, 30.45], [1.83, 3.89, 30.35]], "relaxed_positions_A": [[-3.74, 3.74, 6.77], [-1.88, 5.6, 6.87], [-1.87, 5.61, 9.3], [-0.0, 7.48, 9.22], [-3.74, 3.74, 11.9], [-1.87, 5.61, 11.9], [-1.87, 5.61, 14.54], [-3.74, 3.74, 14.54], [-3.74, 3.74, 17.19], [-1.87, 5.61, 17.19], [-1.87, 5.61, 19.83], [-3.74, 3.74, 19.83], [-3.74, 3.74, 22.48], [-1.87, 5.61, 22.48], [-1.85, 5.6, 25.14], [-3.75, 3.74, 25.23], [-3.69, 3.73, 27.71], [-2.0, 5.65, 27.55], [-3.74, 7.48, 6.77], [-1.88, 9.34, 6.87], [-5.61, 5.61, 9.3], [-3.74, 7.48, 9.22], [-3.74, 7.48, 11.9], [-1.87, 9.35, 11.9], [-5.61, 5.61, 14.54], [-3.74, 7.48, 14.54], [-3.74, 7.48, 17.19], [-5.61, 5.61, 17.19], [-5.61, 5.61, 19.83], [-3.74, 7.48, 19.83], [-3.74, 7.48, 22.48], [-5.61, 5.61, 22.48], [-5.6, 5.62, 25.15], [-3.74, 7.47, 25.2], [-3.66, 7.47, 27.74], [-2.05, 9.33, 27.54], [0.0, 0.0, 6.77], [-5.62, 9.34, 6.87], [-5.61, 9.35, 9.3], [3.74, 3.74, 9.22], [-7.48, 7.48, 11.9], [-5.61, 9.35, 11.9], [-5.61, 9.35, 14.54], [0.0, 0.0, 14.54], [0.0, 0.0, 17.19], [1.87, 1.87, 17.19], [-5.61, 9.35, 19.83], [-7.48, 7.48, 19.83], [0.0, 0.0, 22.48], [-5.61, 9.35, 22.48], [-5.59, 9.34, 25.16], [3.74, 3.73, 25.18], [-7.41, 7.48, 27.79], [1.67, 1.88, 27.53], [0.0, 3.74, 6.77], [1.86, 5.6, 6.87], [-1.87, 1.87, 9.3], [-0.0, 3.74, 9.22], [0.0, 3.74, 11.9], [1.87, 5.61, 11.9], [-1.87, 1.87, 14.54], [0.0, 3.74, 14.54], [0.0, 3.74, 17.19], [-1.87, 1.87, 17.19], [-1.87, 1.87, 19.83], [0.0, 3.74, 19.83], [0.0, 3.74, 22.48], [-1.87, 1.87, 22.48], [1.9, 5.58, 25.15], [0.01, 3.75, 25.19], [0.01, 3.7, 27.73], [-1.93, 2.03, 27.53], [0.05, 2.15, 50.92], [-3.58, 9.33, 50.82], [-1.27, 1.94, 49.06], [-2.32, 9.47, 48.95], [1.9, 2.01, 49.56], [-1.74, 7.45, 47.92], [-1.77, 3.98, 47.85], [-5.63, 7.71, 47.83], [2.06, 3.72, 47.79], [-3.68, 7.58, 46.4], [0.13, 3.83, 46.41], [-3.64, 3.85, 46.39], [0.12, 1.87, 45.03], [-3.63, 9.57, 44.97], [-0.03, 5.7, 44.95], [-3.54, 5.7, 44.9], [-1.79, 1.99, 43.54], [-5.49, 5.7, 43.53], [-5.52, 9.46, 43.52], [-1.74, 7.49, 42.16], [-1.76, 3.96, 42.1], [-5.64, 7.57, 42.08], [2.07, 3.83, 42.03], [-3.66, 7.6, 40.66], [0.12, 3.83, 40.66], [-3.64, 3.85, 40.65], [0.13, 1.88, 39.29], [-3.63, 9.57, 39.23], [-0.03, 5.7, 39.21], [-3.54, 5.7, 39.15], [-1.79, 1.99, 37.79], [-5.49, 5.7, 37.78], [-5.52, 9.46, 37.78], [-1.74, 7.48, 36.42], [-1.77, 3.98, 36.38], [-5.64, 7.57, 36.33], [2.08, 3.83, 36.28], [-3.65, 7.6, 34.9], [0.1, 3.84, 34.93], [-3.64, 3.87, 34.92], [0.24, 1.88, 33.6], [-3.7, 9.59, 33.52], [-0.06, 5.73, 33.47], [-3.5, 5.68, 33.37], [2.02, 5.3, 32.33], [-5.53, 5.85, 32.14], [1.98, 2.01, 31.89], [-5.43, 7.55, 30.53], [1.81, 3.89, 30.5]], "largest_force_eV_per_A": 0.075}, "notes_on_the_results": {"warnings": ["The slab of LaN carries a field, by which its levels are put 0.14 eV higher at the interface than in its middle. The values are less sure for that.", "ZnAl₂Se₄'s bare levels, and so the dipole, are those of its partly filled plane, and may be far from a real surface's. So may the line-up, where the crystals hardly bond.", "The joined cell has next to no gap in r²SCAN, so the offsets depend on how the states there are filled."]}, "run_times": ["structure search with the learned potential PET-MAD and D3 (121 atoms): 244 s on 16 vCPUs (AMD EPYC).", "r²SCAN+rVV10 potentials and edges of a bulk crystal in our DFT code, 2 runs (2 to 7 atoms): 3 to 7 s each on 16 vCPUs (AMD EPYC).", "HSE06 band edges of a bulk crystal in our DFT code, 2 runs (2 to 7 atoms): 4 to 12 s each on 16 vCPUs (AMD EPYC).", "r²SCAN+rVV10 relaxation of a slab in our DFT code, 3 runs (49 to 121 atoms): 40 to 1,725 s each on 16 vCPUs (Intel Xeon).", "r²SCAN+rVV10 single point of a slab in our DFT code, 3 runs (49 to 121 atoms): 32 to 432 s each on 16 vCPUs (Intel Xeon)."]}